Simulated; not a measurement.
{"reaction": "Ru(C2H5)Cp(CO)2 + NH2 → Ru(CH3CH)Cp(CO)2 + NH3", "what": "Abstraction in the gas: NH2 takes H from C.", "abbreviations": {"Cp": "cyclopentadienyl, C5H5"}, "about": "One reaction of two uncharged molecules in the gas. The first is a precursor for atomic layer or chemical vapour deposition, a fragment of one or the product of its earlier exchanges, and the other a co-reactant, etchant, by-product or radical that it may meet. Such reactions run where doses overlap, and are only analogues of those on a surface. The reaction was listed by rule, so the same pair may react faster in another way, and its molecules may never have been made. Each is taken as a monomer, though some, such as BH3 and many of Al's, dimerise. Formulas show which atoms are joined, and no multiple bonds.", "method": {"program": "PySCF 2.15.1, in Gaussian basis sets with density fitting. Elements beyond Kr have scalar-relativistic core potentials, and lighter ones no relativity.", "search": "The learned potential OrbMol-v2 searched each molecule's shapes, conformers and spins. It sought the path from random guesses with the bonds half made, and by drawing the free molecules together, and followed each saddle down on both sides. Isomers of one complex are taken to interconvert freely.", "structures": "The lowest few forms of each molecule and the lowest path's saddles were relaxed in ωB97X-D3(BJ), in def2-TZVP with def2-SVP on C and H. So were that path's intermediates, and the reactants' complex and the deepest one where the potential binds them by over 34 kJ/mol, in one whole spin. That functional also gave the harmonic vibrations (by finite differences), the dipoles, the Mayer bond orders and the Hirshfeld charges, whose free atoms are spherical, spin-restricted Hartree–Fock ones.", "energies": "Single points on those structures in def2-TZVPD, with no counterpoise correction. ωB97M-V is the main method, and each molecule has the spin that is lowest in it. Open shells are unrestricted, and so is a singlet saddle, pair's complex or molecule with a partly filled d shell, where ωB97X-D3(BJ) finds that lower. Those states were tested for stability only in that functional, from which the others start. The d⁰ molecules of Cr, Ru and Os were tested too, unless a doubt says otherwise, but are taken as open shells only where all four functionals prefer that by 8 kJ/mol or more, since exact exchange favours it. Other singlet molecules are restricted and untested. r²SCAN has no exact exchange, and usually puts barriers too low. Spin–orbit coupling is left out, but for the levels of free O, OH and halogen atoms, which are from separate first-order PBE0 runs in our DFT code.", "thermal_terms": "Ideal gases at 1 bar, of rigid rotors with unscaled harmonic vibrations, each in one conformer. The entropy of modes under about 100 cm⁻¹ is damped by Grimme's formula. All the methods share these terms.", "rates": "Transition-state theory from the free reactants over each saddle, with Eckart's tunnelling. That is in series with their meeting, as hard spheres 5 Å across, and with the products' parting, by detailed balance with such a meeting (or for a single product, with its falling apart at kT/h). They're forward rates, in the limit of high pressure, with any complex in a steady state. An error of 10 kJ/mol changes one eightfold at 300 °C. The shared entropies' error can be tenfold too, and isn't in the spread."}, "known_errors": ["Against measurements on small molecules, ωB97M-V missed three of our five marks. Its reaction enthalpies are off by 7 kJ/mol on average (8%) in 27 cases with no transition metal, which passed, and by 20 (24%) in 14 with one, which missed. Its 16 rates of abstraction are off threefold on average, which passed. Its 12 other rates are off twentyfold, and their changes between like cases by 106%, which missed. The worst are its only two of transition metals: Ti(NMe2)4 with NH3 is ten million times too slow, for no known reason, and Fe(CO)4 with H2, which changes spin, 20,000 times too fast. Its 20 activation energies are off by 7 kJ/mol (42%), which missed. In that order CCSD(T), which lacks that Ti case, is off by 6%, 16%, elevenfold, eightfold and 21%. Four more cases have no calculated rate. Nearly all the rates are of silanes and germanes, and none is of Mo, W, Ru, Rh or Ir, nor of an exchange between centres, a silylation, an addition to an oxo or a transfer of O.", "In 47 random cases with a rate, most of them small, a separate search from other random starts gave one over ten times higher in 1 (2%), by 300,000 times, and over ten times lower in 2.", "DFT refines only the potential's lowest saddle for a stage, unless that fails. "], "molecules": {"Ru(C2H5)Cp(CO)2": {"spin": "singlet", "reacting_bonds": ["C–H 1.10 Å, order 0.95"], "charges_e": ["Ru +0.33", "C -0.20"], "dipole_D": 2.94, "symmetry_number": 1}, "NH2": {"spin": "doublet", "dipole_D": 1.95, "symmetry_number": 2}, "Ru(CH3CH)Cp(CO)2": {"spin": "doublet", "charges_e": ["Ru +0.33"], "dipole_D": 2.87, "symmetry_number": 1}, "NH3": {"spin": "singlet", "reacting_bonds": ["N–H 1.01 Å, order 1.00"], "charges_e": ["N -0.33"], "dipole_D": 1.7, "symmetry_number": 3}}, "reaction_enthalpy_at_298_K_kJ_mol": {"ωB97M-V": -43.1, "PW6B95-D3(BJ)": -44.9, "PBE0-D3(BJ)": -46.6, "r²SCAN-D4": -47.7, "range": "4.6 kJ/mol, 10% of their mean size", "signs": "agree"}, "of_which_zero_point_kJ_mol": 2.1, "reaction_entropy_at_298_K_J_mol_K": 11.7, "ωB97M-V_reaction_free_energy_at_1_bar_kJ_mol": {"100 °C": -47.3, "200 °C": -48.2, "300 °C": -49.2, "400 °C": -50.1}, "paths": [{"whole_spin": "doublet", "tries": 224, "path": "The lowest found. A lower one may exist.", "stages": [{"saddle_between": "the reactants' complex and the products' complex, by descents on the potential, whose saddle is like this one", "imaginary_mode_cm-1": "1435i", "enthalpy_over_the_free_reactants_at_298_K_kJ_mol": {"ωB97M-V": 8.3, "PW6B95-D3(BJ)": -0.5, "PBE0-D3(BJ)": -7.6, "r²SCAN-D4": -14.5, "range": "22.8 kJ/mol, of values near zero", "signs": "differ"}, "of_which_zero_point_kJ_mol": -2.8, "entropy_at_298_K_J_mol_K": -141.2, "parting": ["C–H 1.25 Å, order 0.59"], "forming": ["N–H 1.37 Å, order 0.47"], "charge_on_the_first_reactants_atoms_e": 0.09, "spin_on_them": 0.45, "structure_Å": "Ru 0.00 0.00 0.00; C 2.05 0.29 0.35; H 2.43 1.30 0.13; H 2.12 0.19 1.59; C 3.00 -0.76 -0.21; H 2.71 -1.78 0.08; H 3.02 -0.73 -1.32; H 4.04 -0.60 0.13; C 0.11 -1.78 1.39; H 1.04 -2.03 1.90; C -0.85 -0.86 1.90; H -0.79 -0.36 2.86; C -1.91 -0.76 0.93; H -2.81 -0.15 1.02; C -1.58 -1.59 -0.17; H -2.19 -1.74 -1.06; C -0.31 -2.22 0.11; H 0.20 -2.94 -0.53; C 0.37 0.28 -1.81; O 0.60 0.43 -2.92; C -0.22 1.83 0.31; O -0.35 2.94 0.52; N 2.34 0.11 2.94; H 3.37 0.15 2.94; H 2.07 1.07 3.17"}], "lowest_complexes_found": [{"what": "the reactants' complex", "enthalpy_over_the_free_reactants_at_298_K_kJ_mol": {"ωB97M-V": -10.0, "PW6B95-D3(BJ)": -10.1, "PBE0-D3(BJ)": -10.9, "r²SCAN-D4": -10.8, "range": "0.9 kJ/mol, 9% of their mean size", "signs": "agree"}, "entropy_at_298_K_J_mol_K": -112.0, "parting": ["C–H 1.10 Å, order 0.93"], "forming": ["N–H 3.06 Å, order 0.00"], "charge_on_the_first_reactants_atoms_e": -0.01, "spin_on_them": 0.03}]}], "rates": {"°C": [100, 200, 300, 400], "log10_rate_constant_cm3_per_molecule_and_s": {"ωB97M-V": [-14.6, -14.3, -14.1, -14.0], "PW6B95-D3(BJ)": [-13.7, -13.6, -13.5, -13.4], "PBE0-D3(BJ)": [-12.8, -12.9, -12.9, -12.9], "r²SCAN-D4": [-11.8, -12.1, -12.3, -12.4], "range": [2.8, 2.2, 1.8, 1.6]}, "ωB97M-V_log10_chance_per_collision": [-5.3, -5.1, -5.0, -4.8], "ωB97M-V_limited_at_300_°C_by": "a saddle", "ωB97M-V_tunnelling_factor_at_the_highest_saddle": [2.8, 2.0, 1.6, 1.4]}, "run_times": ["search over shapes, conformers and spins, with the learned potential OrbMol-v2, 4 runs (3 to 22 atoms): 9 to 219 s each on 4 vCPUs (AMD EPYC).", "ωB97X-D3(BJ) relaxations and vibrations, and single points in four functionals, in PySCF, 2 runs (21 to 22 atoms): 4,046 to 5,377 s each on 8 vCPUs (AMD EPYC).", "ωB97X-D3(BJ) relaxations and vibrations, and single points in four functionals, in PySCF, 2 runs (3 to 4 atoms): 12 to 16 s each on 4 vCPUs (AMD EPYC).", "search for a reaction's path, with the learned potential OrbMol-v2, 2 runs (25 atoms): 1,000 to 1,153 s each on 16 vCPUs (AMD EPYC).", "ωB97X-D3(BJ) saddle search and vibrations, and single points in four functionals, in PySCF (25 atoms): 4,991 s on 16 vCPUs (Intel Xeon).", "ωB97X-D3(BJ) relaxation of a complex, its vibrations, and single points in four functionals, in PySCF (25 atoms): 6,187 s on 16 vCPUs (AMD EPYC)."]}